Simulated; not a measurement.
{"property": "how strain changes a point defect's energies", "host": "bixbyite In2O3", "formula": "In2O3", "defect": "Os on a site of In", "symbol": "Os_In", "method": "Plane-wave PAW DFT, in a supercell of 160 sites with one k-point away from Γ, Gaussian smearing of 0.01 eV and no symmetry, at 0 K and without vibrations, dispersion or spin–orbit coupling. Each charge starts from its own lowest site, structure and spin, which a search of many sites, rebonded shapes and random moves had found in r²SCAN and HSE06, without strain. HSE06 relaxed the atoms to 0.005 eV/Å without strain, and to 0.01 at each strain of the series. DD-r²SCAN and r²SCAN each moved the atoms again, without strain. Each method has its own lattice and elastic constants, and its cutoff's middle is 510 eV in HSE06, 570 eV in DD-r²SCAN and 570 eV in r²SCAN. DD-r²SCAN is a dielectric-dependent global hybrid on r²SCAN, whose 23.2% of exact exchange is the inverse of r²SCAN's optical permittivity. Each relaxed cell was searched for lower electronic states, with an open shell's net spin held. A strained one starts from the unstrained structure and magnetic order, so another form may come lower under strain. Dipoles come from the stress less the perfect supercell's, averaged over the defect's own symmetry. Charged formation energies have Kumagai and Oba's correction, with r²SCAN's static permittivity and its slope in the strain. Their dipoles take the band edge's own slope, in place of the program's estimated offset.", "known_error": "Against measurements, and as a share of their mean size, HSE06 missed the volumes of 12 dopants in Si, Ge, GaAs and diamond by 20% on average, the pressure shifts of 16 levels in Si, Ge, GaAs and InP by 19%, and the traceless dipoles of 6 defects in Si and diamond by 26%, with every clear sign right. Most of those levels' shifts are largely the band's own. No other host was checked, and so no oxide or nitride.", "definitions": "Strain and stress are positive in tension. The conventional cell's a lies along x and its b in the plane of x and y, and tensors are listed as xx, yy, zz, yz, xz and xy. The elastic dipole is minus the formation energy's slope in the strain, with the atoms' chemical potentials fixed. The relaxation volume is that energy's slope in the pressure, where 1 Å³ is 6.24 meV/GPa. It's the crystal's change of volume at a fixed number of sites. An atom's listed neighbours are only its nearest, and may leave out bonds that are over about a tenth longer. A charged defect's values depend on where its electrons go, and have the Fermi level tied to the valence band's top unless they name the conduction band. Where a strain splits either edge, dipoles and slopes take its mean, while the series takes the highest valence state and the lowest conduction one. Under biaxial strain the crystal is a film on the named plane with a free face, and under uniaxial stress a bar along the named direction with free sides, both by linear elasticity. Slopes are for the printed orientation under each equivalent plane or direction. The series takes at each sign the one that lowers the energy most, as if the defect could turn. Each charge is oriented and turned by itself, so the difference of two charges' printed slopes needn't be a level's. The values hold only for the printed form and its copies under the host's symmetry. Any form on an unlike site or along an unlike bond wasn't strained, though it can lie close in energy and have slopes of the other sign.", "notes": ["All the methods share a supercell and k-point that needn't have the host's symmetry. Where an unpaired electron has nearly equal orbitals to choose from, that can pick one or turn the dipole.", "In HSE06 the correction for the charge's images gives +3 Å³ of the relaxation volume of the charge +3, which is less sure for that."], "host_crystal": {"space_group": "Ia-3", "a_b_c_Å": {"HSE06": [10.139, 10.139, 10.139], "DD-r²SCAN": [10.079, 10.079, 10.079], "r²SCAN": [10.157, 10.157, 10.157]}, "volume_per_atom_Å3": {"HSE06": 13.03, "DD-r²SCAN": 12.8, "r²SCAN": 13.1}, "bulk_modulus_GPa": {"HSE06": 171, "DD-r²SCAN": 186, "r²SCAN": 169}, "elastic_constants_in_HSE06_GPa": {"C11": 260, "C12": 127, "C44": 67}, "band_gap_eV": {"HSE06": 2.64, "DD-r²SCAN": 3.67, "r²SCAN": 1.67}, "gap_under_pressure_meV_per_GPa": {"HSE06": 37.1, "DD-r²SCAN": 35.6, "r²SCAN": 33.7}, "dipole_to_add_per_unit_charge_for_the_conduction_band_in_HSE06_eV": [6.3, 6.3, 6.3, 0.0, 0.0, 0.0]}, "states": [{"charge": 3, "net_spin_μB": 2, "structure_in_HSE06": {"point_group_within_0.04_Å": "2", "in_words": "One Os has 4 O at 1.85 to 1.87 Å and 2 O at 2.08 Å, and lies on a site of In, which in the perfect crystal has 6 neighbours at a mean 2.19 Å. The host's other largest moves are O by 0.38 Å and O by 0.38 Å. The largest moments, in μB, are 1.30 on Os, 0.13 on O, 0.13 on O and 0.10 on O.", "nearest_atoms_Å": ["Os 0.00 0.00 0.00", "O -1.14 0.57 1.34", "O 1.14 0.57 -1.34", "O -0.86 -1.35 -0.96", "O 0.86 -1.35 0.96", "O -1.30 1.20 -1.09", "O 1.30 1.20 1.09"]}, "Bader_charges_and_volumes_in_HSE06": "Os +2.61 e and 10.6 Å³; the perfect host's In +1.97 e and 12.1 Å³; the perfect host's O -1.32 e and 13.6 Å³", "elastic_dipole_eV": {"HSE06": [1.3, -0.1, 0.6, 0.0, -0.9, 0.0], "DD-r²SCAN": [0.9, -0.5, 0.5, 0.0, -0.8, 0.0], "r²SCAN": [1.3, 0.0, 1.1, 0.0, -0.7, 0.0]}, "relaxation_volume_Å3": {"HSE06": 0.6, "DD-r²SCAN": 0.3, "r²SCAN": 0.8}, "relaxation_volume_with_the_Fermi_level_at_the_conduction_band_Å3": {"HSE06": 18.4, "DD-r²SCAN": 17.4, "r²SCAN": 17.0}, "slopes_of_the_formation_energy": {"meV_per_%_of_biaxial_strain": {"(0 0 1)": {"HSE06": -6, "DD-r²SCAN": 1, "r²SCAN": -2}, "(0 1 0)": {"HSE06": -20, "DD-r²SCAN": -19, "r²SCAN": -24}, "(1 0 0)": {"HSE06": 6, "DD-r²SCAN": 9, "r²SCAN": 2}}, "meV_per_%_of_strain_under_uniaxial_stress": {"[1 1 0], [1 -1 0]": {"HSE06": -2, "DD-r²SCAN": 0, "r²SCAN": -1}, "[1 0 -1]": {"HSE06": -18, "DD-r²SCAN": -17, "r²SCAN": -17}, "[1 0 1]": {"HSE06": 5, "DD-r²SCAN": 4, "r²SCAN": 1}, "[0 1 -1], [0 1 1]": {"HSE06": 2, "DD-r²SCAN": 3, "r²SCAN": 1}}}}, {"charge": 2, "net_spin_μB": 3, "structure_in_HSE06": {"point_group_within_0.04_Å": "-3", "in_words": "One Os has 6 O at 1.97 Å, and lies on a site of In, which in the perfect crystal has 6 neighbours at a mean 2.18 Å. The largest moments, in μB, are 2.12 on Os, 0.10 on O, 0.10 on O and 0.10 on O.", "nearest_atoms_Å": ["Os 0.00 0.00 0.00", "O -0.81 1.25 -1.29", "O -1.25 -1.29 -0.81", "O 0.81 -1.25 1.29", "O -1.29 0.81 1.25", "O 1.25 1.29 0.81", "O 1.29 -0.81 -1.25"]}, "Bader_charges_and_volumes_in_HSE06": "Os +2.45 e and 11.1 Å³", "elastic_dipole_eV": {"HSE06": [-3.5, -3.5, -3.5, -1.3, -1.3, 1.3], "DD-r²SCAN": [-3.6, -3.6, -3.6, -1.2, -1.2, 1.2], "r²SCAN": [-3.0, -3.0, -3.0, -1.0, -1.0, 1.0]}, "relaxation_volume_Å3": {"HSE06": -3.3, "DD-r²SCAN": -3.1, "r²SCAN": -2.8}, "relaxation_volume_with_the_Fermi_level_at_the_conduction_band_Å3": {"HSE06": 8.6, "DD-r²SCAN": 8.3, "r²SCAN": 8.0}, "slopes_of_the_formation_energy": {"meV_per_%_of_biaxial_strain": {"(0 0 1), (0 1 0), (1 0 0)": {"HSE06": 36, "DD-r²SCAN": 36, "r²SCAN": 30}}, "meV_per_%_of_strain_under_uniaxial_stress": {"[1 1 0], [1 0 -1], [0 1 -1]": {"HSE06": -5, "DD-r²SCAN": -3, "r²SCAN": -3}, "[1 -1 0], [1 0 1], [0 1 1]": {"HSE06": 29, "DD-r²SCAN": 28, "r²SCAN": 23}}}}, {"charge": 1, "net_spin_μB": 2, "structure_in_HSE06": {"point_group_within_0.04_Å": "-1", "in_words": "One Os has 6 O at 1.99 to 2.05 Å, and lies on a site of In, which in the perfect crystal has 6 neighbours at a mean 2.18 Å. The largest moments, in μB, are 1.55 on Os.", "nearest_atoms_Å": ["Os 0.00 0.00 0.00", "O 0.84 -1.25 1.30", "O -0.84 1.25 -1.30", "O -1.26 -1.34 -0.89", "O -1.31 0.90 1.30", "O 1.26 1.34 0.89", "O 1.31 -0.90 -1.30"]}, "Bader_charges_and_volumes_in_HSE06": "Os +2.09 e and 12.7 Å³", "elastic_dipole_eV": {"HSE06": [-6.5, -5.0, -4.7, 0.4, -0.1, 0.2], "DD-r²SCAN": [-6.4, -5.2, -4.9, 0.7, 0.1, -0.1], "r²SCAN": [-5.7, -4.5, -4.3, 0.7, 0.2, -0.3]}, "relaxation_volume_Å3": {"HSE06": -5.0, "DD-r²SCAN": -4.7, "r²SCAN": -4.6}, "relaxation_volume_with_the_Fermi_level_at_the_conduction_band_Å3": {"HSE06": 0.9, "DD-r²SCAN": 1.0, "r²SCAN": 0.8}, "slopes_of_the_formation_energy": {"meV_per_%_of_biaxial_strain": {"(0 0 1)": {"HSE06": 69, "DD-r²SCAN": 67, "r²SCAN": 59}, "(0 1 0)": {"HSE06": 62, "DD-r²SCAN": 60, "r²SCAN": 55}, "(1 0 0)": {"HSE06": 34, "DD-r²SCAN": 36, "r²SCAN": 32}}, "meV_per_%_of_strain_under_uniaxial_stress": {"[1 1 0]": {"HSE06": 21, "DD-r²SCAN": 25, "r²SCAN": 24}, "[1 -1 0]": {"HSE06": 25, "DD-r²SCAN": 21, "r²SCAN": 16}, "[1 0 -1]": {"HSE06": 19, "DD-r²SCAN": 22, "r²SCAN": 22}, "[1 0 1]": {"HSE06": 23, "DD-r²SCAN": 20, "r²SCAN": 15}, "[0 1 -1]": {"HSE06": 17, "DD-r²SCAN": 21, "r²SCAN": 20}, "[0 1 1]": {"HSE06": 6, "DD-r²SCAN": 4, "r²SCAN": 2}}}}], "levels": [{"transition": "(+3/+2)", "notes": ["These charges' lowest forms are different centres, on unlike sites. So this level and its shifts hold only if the defect can move from one to the other."], "above_the_valence_band_eV": {"HSE06": 0.6, "DD-r²SCAN": 0.82, "r²SCAN": 0.1}, "growth_of_its_distance_from_the_valence_band_meV_per_GPa": {"HSE06": -24, "DD-r²SCAN": -21, "r²SCAN": -23}, "growth_of_its_distance_from_the_conduction_band_meV_per_GPa": {"HSE06": 61, "DD-r²SCAN": 57, "r²SCAN": 56}}, {"transition": "(+2/+1)", "above_the_valence_band_eV": {"HSE06": 2.12, "DD-r²SCAN": 2.55, "r²SCAN": 1.57}, "growth_of_its_distance_from_the_valence_band_meV_per_GPa": {"HSE06": -11, "DD-r²SCAN": -10, "r²SCAN": -11}, "growth_of_its_distance_from_the_conduction_band_meV_per_GPa": {"HSE06": 48, "DD-r²SCAN": 46, "r²SCAN": 45}}], "agreement_of_the_methods": "Each of the defect's volumes and slopes has 3 methods. Of the 23 that aren't close to zero, they agree on every sign, and their range is a median 12% of the largest size. They agree on the order of the charges' volumes.", "series_in_HSE06": {"hydrostatic_pressure": {"volume_change_%": [-1.5, 0.0, 1.5], "pressure_GPa": [2.66, 0.0, -2.47], "band_gap_eV": [2.734, 2.637, 2.543], "charge_+3": {"change_in_formation_energy_meV": [10, 0, -15], "the_same_at_the_conduction_band_meV": [299, 0, -299], "mean_distance_from_Os_to_its_4_nearest_O_Å": [1.858, 1.86, 1.862]}, "charge_+2": {"change_in_formation_energy_meV": [-52, 0, 48], "the_same_at_the_conduction_band_meV": [141, 0, -141], "mean_distance_from_Os_to_its_6_nearest_O_Å": [1.968, 1.973, 1.978]}, "charge_+1": {"change_in_formation_energy_meV": [-81, 0, 79], "the_same_at_the_conduction_band_meV": [15, 0, -15], "mean_distance_from_Os_to_its_6_nearest_O_Å": [2.023, 2.029, 2.036]}, "(+3/+2)_between_different_centres_above_the_valence_band_eV": [0.541, 0.603, 0.666], "(+2/+1)_above_the_valence_band_eV": [2.09, 2.119, 2.15]}, "biaxial_strain_on_(0 0 1)_unless_another_is_named": {"strain_%": [-2.0, -1.0, 0.0, 1.0, 2.0], "stress_GPa": [-5.54, -2.7, 0.0, 2.56, 4.99], "volume_change_per_unit_strain": 1.02, "band_gap_eV": [2.72, 2.685, 2.637, 2.558, 2.467], "rise_of_the_valence_top_beyond_its_mean_slope_meV": [38, 15, 0, 13, 33], "charge_+3": {"plane": ["(1 0 0)", "(1 0 0)", null, "(0 1 0)", "(0 1 0)"], "change_in_formation_energy_meV": [77, 35, 0, 8, 25], "the_same_at_the_conduction_band_meV": [325, 178, 0, -230, -487], "mean_distance_from_Os_to_its_4_nearest_O_Å": [1.855, 1.858, 1.86, 1.86, 1.86]}, "charge_+2": {"change_in_formation_energy_meV": [-2, -6, 0, 57, 121], "the_same_at_the_conduction_band_meV": [163, 89, 0, -102, -220], "mean_distance_from_Os_to_its_6_nearest_O_Å": [1.966, 1.969, 1.973, 1.976, 1.979]}, "charge_+1": {"plane": ["(0 0 1)", "(0 0 1)", null, "(1 0 0)", "(1 0 0)"], "change_in_formation_energy_meV": [-102, -54, 0, 45, 95], "the_same_at_the_conduction_band_meV": [-20, -7, 0, -34, -75], "mean_distance_from_Os_to_its_6_nearest_O_Å": [2.022, 2.025, 2.029, 2.034, 2.038]}, "(+3/+2)_between_different_centres_above_the_valence_band_eV": [0.523, 0.562, 0.603, 0.651, 0.699], "(+2/+1)_above_the_valence_band_eV": [2.019, 2.071, 2.119, 2.107, 2.093]}, "uniaxial_stress_along_[1 1 0]_unless_another_is_named": {"strain_%": [-1.0, 0.0, 1.0], "stress_GPa": [-1.81, 0.0, 1.74], "volume_change_per_unit_strain": 0.35, "band_gap_eV": [2.654, 2.637, 2.612], "rise_of_the_valence_top_beyond_its_mean_slope_meV": [5, 0, 3], "charge_+3": {"direction": ["[1 0 1]", null, "[1 0 -1]"], "change_in_formation_energy_meV": [9, 0, -14], "the_same_at_the_conduction_band_meV": [59, 0, -90], "mean_distance_from_Os_to_its_4_nearest_O_Å": [1.862, 1.86, 1.862]}, "charge_+2": {"direction": ["[1 -1 0]", null, "[1 1 0]"], "change_in_formation_energy_meV": [-18, 0, -1], "the_same_at_the_conduction_band_meV": [15, 0, -52], "mean_distance_from_Os_to_its_6_nearest_O_Å": [1.972, 1.973, 1.974]}, "charge_+1": {"direction": ["[1 -1 0]", null, "[0 1 1]"], "change_in_formation_energy_meV": [-20, 0, 9], "the_same_at_the_conduction_band_meV": [-3, 0, -16], "mean_distance_from_Os_to_its_6_nearest_O_Å": [2.028, 2.029, 2.031]}, "(+3/+2)_between_different_centres_above_the_valence_band_eV": [0.576, 0.603, 0.616], "(+2/+1)_above_the_valence_band_eV": [2.117, 2.119, 2.129]}}, "run_times": ["HSE06 relaxation and search for lower states of the perfect supercell, in the DFT code (160 atoms): 33 s on one H200.", "HSE06 relaxation and search for lower states, in the DFT code, 3 runs (160 atoms): 37 to 98 s each on one H100.", "HSE06 relaxations and searches for lower states under strain of the perfect supercell, in the DFT code (160 atoms): 53 s on one H100.", "HSE06 relaxations and searches for lower states under strain of the perfect supercell, in the DFT code, 8 runs (160 atoms): 56 to 116 s each on one H200.", "HSE06 relaxations and searches for lower states under strain, in the DFT code, 3 runs (160 atoms): 222 to 455 s each on one H100.", "DD-r²SCAN relaxation and search for lower states of the perfect supercell, in the DFT code (160 atoms): 50 s on one H100.", "DD-r²SCAN relaxation and search for lower states, in the DFT code, 3 runs (160 atoms): 58 to 131 s each on one H100.", "r²SCAN relaxation and search for lower states of the perfect supercell, in the DFT code (160 atoms): 91 s on 16 vCPUs (AMD EPYC).", "r²SCAN relaxation and search for lower states, in the DFT code, 3 runs (160 atoms): 212 to 1,253 s each on 16 vCPUs (Intel Xeon)."]}